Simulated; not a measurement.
{"material": "F-43m BeSe(110) on Cmc2₁ Bi₂SiO₅(100)", "family": "junctions of semiconductors and insulators", "design": {"substrate": "Bi2SiO5", "film": "BeSe", "fit": 1}, "method": "One abrupt interface between two stoichiometric slabs in vacuum, at 0 K, with the film strained to the substrate. Indices are on the axes of each space group's standard setting. Each crystal was relaxed beforehand in r²SCAN+rVV10 in VASP. The learned potential PET-MAD ranked its faces and endings, and with D3 chose the arrangement, and but for magnetic metals and some other magnets set the film's thinning and inner displacements and each slab's far face, which DFT holds as they are. r²SCAN+rVV10 in our DFT code (PAW, 480 eV, dipole correction) relaxed up to 6 Å on each side of the interface, and the same atoms of each slab alone, for up to three pairs of endings. The values are those of the pair with the highest work of separation less the cost of its two cuts, which is the potential's less what the bare slabs gain in DFT. Band edges are those of the unstrained bulk crystals in HSE06, plus any spin–orbit shift, lined up by the atoms' potentials in each slab's middle, and followed to the interface along any field there. The spin–orbit shifts of Bi₂SiO₅ are HSE06's own, on that build. They're how far the whole zone's edges move, against the mean potential, when the coupling is turned on. The spin–orbit shifts of BeSe are from r²SCAN in VASP.", "check_against_measurements": {"summary": "The valence offsets were compared with published measurements on 103 pairs, whatever face was measured, and the conduction offsets on 40, many of them derived from measured gaps. They were 0.91 and 0.93 eV off (root mean square). Half of the valence offsets were within 0.38 eV, but 19 missed by over 1 eV, and the worst by 3.9 eV. Sorted afterwards, those with a face that is said to be made neutral by a partly filled plane, or with a warning of a field, did no better than predicting no change, and those with a gap of over 6 eV were about 1.2 eV off. The work and the dipole are unchecked. About a fifth of the library was added after this comparison: most of its magnets, ordered alloys and semimetals, every crystal of over 24 atoms, and those with Pr, Nd or a noble gas.", "properties": {"valence offset": {"bar": "missed, with a mean error in a change of 0.92 eV, against a bar of 0.35 and 1.76 for predicting no change", "least_change_taken_as_resolved": "0.95 eV"}, "conduction offset": {"bar": "missed, with a mean error in a change of 0.70 eV, against a bar of 0.35 and 1.42 for predicting no change", "least_change_taken_as_resolved": "0.95 eV"}}}, "known_limit": "Our DFT code often warns that a k-mesh, which is shifted off Γ, lacks the crystal's symmetry. For 107 bulk crystals with that warning, the HSE06 gaps were within 0.1 eV of VASP's. Its effect on the slabs is untested.", "warnings": ["Nothing tests how far the two crystals would react in time, or whether this interface could be grown. Other faces, endings or oxygen contents can give very different values."], "caution": "Some of these results are doubtful; see the notes after them.", "substrate": {"formula": "Bi2SiO5", "space_group": "Cmc2_1", "lattice_lengths_A": [15.134, 5.467, 5.31], "face": "(100)", "cells_in_the_ending": 1, "outer_planes_before_relaxing": "O₂, Bi₂ at 1.3 Å, O₂ at 2.4 Å (the cut goes through a plane of O₄, and leaves it partly filled, with O₂)", "on_the_relaxed_bare_face": "each element's outermost atom lies at a depth of 0.0 Å for O, 1.0 Å for Bi and 3.5 Å for Si", "hse06_gap_eV": 3.65, "r2scan_rvv10_gap_without_spin_orbit_coupling_eV": 3.26, "spin_orbit_coupling_included": true, "bare_ionisation_energy_eV": null, "bare_electron_affinity_eV": null}, "film": {"formula": "BeSe", "space_group": "F-43m", "lattice_lengths_A": [5.156, 5.156, 5.156], "face": "(110)", "cells_in_the_ending": 1, "outer_planes_before_relaxing": "BeSe, BeSe at 1.8 Å", "on_the_relaxed_bare_face": "each element's outermost atom lies at a depth of 0.0 Å for Se and 0.5 Å for Be", "note": "The lattice lengths are the unstrained crystal's, and the bare levels the strained film's.", "hse06_gap_eV": 3.34, "r2scan_rvv10_gap_without_spin_orbit_coupling_eV": 3.06, "spin_orbit_coupling_included": true, "bare_ionisation_energy_eV": 6.46, "bare_electron_affinity_eV": 3.12}, "fit": "3 cells of BeSe(110) on 2 of Bi₂SiO₅(100), with [001] along [001], in 58.1 Å² and 156 atoms; the film is strained by +3.0% and +0.0% in the plane and −0.7% along its normal", "values": {"valence_offset_eV": 1.33, "conduction_offset_eV": 1.02, "work_of_separation_J_per_m2": null, "shortest_distance_across_A": 1.53, "interface_dipole_eV": null, "alignment": "staggered (type II), with the lower conduction edge in Bi₂SiO₅ and the higher valence edge in BeSe"}, "standard_errors": {}, "definitions": {"valence_offset_eV": "The film's valence edge less the substrate's.", "conduction_offset_eV": "The film's conduction edge less the substrate's.", "work_of_separation_J_per_m2": "The energy to part the interface into two relaxed slabs, with the film still strained.", "shortest_distance_across_A": "The shortest distance between an atom of the substrate and one of the film.", "interface_dipole_eV": "How far joining raises the film's levels against the substrate's, from where a common vacuum level puts them."}, "search": ["Bi₂SiO₅ ends, before relaxing and in one cell of its face, in O₂, Bi₂ at 1.3 Å, O₂ at 2.4 Å (the cut goes through a plane of O₄, and leaves it partly filled, with O₂)", "BeSe ends, before relaxing and in one cell of its face, in BeSe, BeSe at 1.8 Å"], "other_endings": [], "bonding": "shortest distance across 1.53 Å (Be–O, the film's atom first); contacts within 1.17 times their covalent radii and 0.7 Å of both atoms' shortest: Be–O 3.4 per nm² at 1.53–1.55 Å, Se–Bi 3.4 per nm² at 3.00–3.12 Å", "structure": {"cell_A": [[5.31, 0.0, 0.0], [0.0, 10.934, 0.0], [0.0, 0.0, 53.76]], "symbols": "O O Bi Bi O O Si Si O O O O Bi Bi O O O O Bi Bi O O Si Si O O O O Bi Bi O O O O Bi Bi O O Si Si O O O O Bi Bi O O O O Bi Bi O O Si Si O O O O Bi Bi O O O O Bi Bi O O Si Si O O O O Bi Bi O O O O Bi Bi O O Si Si O O O O Bi Bi O O Be Se Be Se Be Se Be Se Be Se Be Se Be Se Be Se Be Se Be Se Be Se Be Se Be Se Be Se Be Se Be Se Be Se Be Se Be Se Be Se Be Se Be Se Be Se Be Se Be Se Be Se Be Se Be Se Be Se Be Se", "substrate_atoms": 96, "positions_from_the_learned_potential_A": [[1.68, 4.93, 6.55], [4.33, 0.54, 6.54], [5.23, 4.47, 7.53], [2.58, 1.0, 7.53], [3.15, 4.85, 8.97], [0.5, 0.62, 8.97], [0.27, 1.76, 10.09], [2.92, 3.71, 10.09], [4.14, 2.57, 9.88], [1.48, 2.9, 9.88], [0.34, 1.19, 11.59], [2.99, 4.29, 11.59], [2.68, 1.21, 12.61], [0.02, 4.26, 12.61], [4.11, 0.05, 13.89], [1.45, 5.41, 13.89], [1.45, 2.68, 13.9], [4.11, 2.79, 13.9], [0.02, 1.52, 15.18], [2.68, 3.94, 15.18], [3.05, 1.78, 16.29], [0.39, 3.68, 16.29], [0.28, 4.49, 17.68], [2.94, 0.98, 17.68], [4.18, 5.34, 17.68], [1.52, 0.13, 17.68], [0.39, 3.68, 19.07], [3.05, 1.78, 19.07], [2.68, 3.94, 20.17], [0.02, 1.52, 20.17], [4.11, 2.79, 21.46], [1.45, 2.68, 21.46], [1.45, 5.41, 21.47], [4.11, 0.05, 21.47], [0.02, 4.26, 22.75], [2.68, 1.21, 22.75], [3.07, 4.58, 23.98], [0.33, 1.01, 23.66], [0.28, 1.7, 25.1], [2.92, 3.62, 25.23], [4.18, 2.54, 25.24], [1.54, 2.77, 25.1], [0.33, 0.69, 26.33], [3.01, 4.2, 26.76], [1.49, 0.06, 28.05], [3.99, 2.53, 28.03], [3.19, 10.16, 29.41], [0.51, 3.41, 27.87], [1.68, 10.39, 6.55], [4.33, 6.01, 6.54], [5.23, 9.94, 7.53], [2.58, 6.46, 7.53], [3.15, 10.32, 8.97], [0.5, 6.09, 8.97], [0.27, 7.23, 10.09], [2.92, 9.18, 10.09], [4.14, 8.04, 9.88], [1.48, 8.37, 9.88], [0.34, 6.65, 11.59], [2.99, 9.76, 11.59], [2.68, 6.68, 12.61], [0.02, 9.72, 12.61], [4.11, 5.52, 13.89], [1.45, 10.88, 13.89], [1.45, 8.15, 13.9], [4.11, 8.25, 13.9], [0.02, 6.99, 15.18], [2.68, 9.41, 15.18], [3.05, 7.25, 16.29], [0.39, 9.15, 16.29], [0.28, 9.95, 17.68], [2.94, 6.45, 17.68], [4.18, 10.8, 17.68], [1.52, 5.6, 17.68], [0.39, 9.15, 19.07], [3.05, 7.25, 19.07], [2.68, 9.41, 20.17], [0.02, 6.99, 20.17], [4.11, 8.25, 21.46], [1.45, 8.15, 21.46], [1.45, 10.88, 21.47], [4.11, 5.52, 21.47], [0.02, 9.72, 22.75], [2.68, 6.68, 22.75], [3.13, 9.97, 24.0], [0.35, 6.43, 23.86], [0.34, 7.14, 25.31], [2.98, 9.08, 25.32], [4.24, 8.03, 25.48], [1.6, 8.21, 25.23], [0.45, 6.19, 26.6], [3.01, 9.87, 26.77], [1.53, 5.15, 28.2], [4.0, 8.52, 28.34], [2.99, 3.66, 29.48], [0.56, 9.17, 27.93], [1.49, 5.12, 46.68], [2.5, 3.3, 47.22], [3.76, 3.3, 45.38], [5.08, 5.12, 45.33], [1.12, 5.12, 43.51], [2.44, 3.3, 43.52], [3.77, 3.3, 41.72], [5.09, 5.12, 41.72], [1.11, 5.12, 39.91], [2.43, 3.3, 39.91], [3.77, 3.3, 38.1], [5.09, 5.12, 38.1], [1.11, 5.12, 36.29], [2.43, 3.3, 36.29], [3.75, 3.28, 34.48], [5.09, 5.11, 34.51], [1.14, 5.08, 32.72], [2.42, 3.29, 32.67], [3.69, 3.45, 30.82], [5.18, 5.16, 30.91], [1.49, 8.76, 46.68], [2.5, 6.94, 47.22], [3.76, 6.94, 45.38], [5.08, 8.76, 45.33], [1.12, 8.77, 43.51], [2.44, 6.94, 43.52], [3.77, 6.94, 41.72], [5.09, 8.77, 41.72], [1.11, 8.77, 39.91], [2.43, 6.95, 39.91], [3.77, 6.94, 38.1], [5.09, 8.77, 38.1], [1.11, 8.77, 36.29], [2.43, 6.95, 36.29], [3.8, 6.94, 34.55], [5.09, 8.78, 34.52], [1.2, 8.79, 32.78], [2.43, 6.92, 32.77], [4.17, 6.91, 31.53], [5.15, 8.72, 31.05], [1.49, 1.47, 46.68], [2.5, 10.58, 47.22], [3.76, 10.59, 45.38], [5.08, 1.47, 45.33], [1.12, 1.48, 43.51], [2.44, 10.59, 43.52], [3.77, 10.59, 41.72], [5.09, 1.48, 41.72], [1.11, 1.48, 39.91], [2.43, 10.59, 39.91], [3.77, 10.59, 38.1], [5.09, 1.48, 38.1], [1.11, 1.48, 36.29], [2.43, 10.59, 36.29], [3.75, 10.62, 34.46], [5.09, 1.48, 34.45], [1.08, 1.49, 32.58], [2.42, 10.62, 32.65], [3.77, 10.49, 30.8], [5.03, 1.45, 30.74]], "relaxed_positions_A": [[1.68, 4.93, 6.55], [4.33, 0.54, 6.54], [5.23, 4.47, 7.53], [2.58, 1.0, 7.53], [3.15, 4.85, 8.97], [0.5, 0.62, 8.97], [0.27, 1.76, 10.09], [2.92, 3.71, 10.09], [4.14, 2.57, 9.88], [1.48, 2.9, 9.88], [0.34, 1.19, 11.59], [2.99, 4.29, 11.59], [2.68, 1.21, 12.61], [0.02, 4.26, 12.61], [4.11, 0.05, 13.89], [1.45, 5.41, 13.89], [1.45, 2.68, 13.9], [4.11, 2.79, 13.9], [0.02, 1.52, 15.18], [2.68, 3.94, 15.18], [3.05, 1.78, 16.29], [0.39, 3.68, 16.29], [0.28, 4.49, 17.68], [2.94, 0.98, 17.68], [4.18, 5.34, 17.68], [1.52, 0.13, 17.68], [0.39, 3.68, 19.07], [3.05, 1.78, 19.07], [2.68, 3.94, 20.17], [0.02, 1.52, 20.17], [4.11, 2.79, 21.46], [1.45, 2.68, 21.46], [1.45, 5.41, 21.47], [4.11, 0.05, 21.47], [0.02, 4.26, 22.75], [2.68, 1.21, 22.75], [3.04, 4.59, 23.94], [0.33, 1.0, 23.68], [0.27, 1.72, 25.11], [2.9, 3.65, 25.22], [4.17, 2.59, 25.2], [1.53, 2.78, 25.1], [0.28, 0.76, 26.38], [2.99, 4.24, 26.74], [1.47, 0.07, 28.07], [3.98, 2.56, 28.0], [3.19, 10.14, 29.38], [0.48, 3.47, 27.84], [1.68, 10.39, 6.55], [4.33, 6.01, 6.54], [5.23, 9.94, 7.53], [2.58, 6.46, 7.53], [3.15, 10.32, 8.97], [0.5, 6.09, 8.97], [0.27, 7.23, 10.09], [2.92, 9.18, 10.09], [4.14, 8.04, 9.88], [1.48, 8.37, 9.88], [0.34, 6.65, 11.59], [2.99, 9.76, 11.59], [2.68, 6.68, 12.61], [0.02, 9.72, 12.61], [4.11, 5.52, 13.89], [1.45, 10.88, 13.89], [1.45, 8.15, 13.9], [4.11, 8.25, 13.9], [0.02, 6.99, 15.18], [2.68, 9.41, 15.18], [3.05, 7.25, 16.29], [0.39, 9.15, 16.29], [0.28, 9.95, 17.68], [2.94, 6.45, 17.68], [4.18, 10.8, 17.68], [1.52, 5.6, 17.68], [0.39, 9.15, 19.07], [3.05, 7.25, 19.07], [2.68, 9.41, 20.17], [0.02, 6.99, 20.17], [4.11, 8.25, 21.46], [1.45, 8.15, 21.46], [1.45, 10.88, 21.47], [4.11, 5.52, 21.47], [0.02, 9.72, 22.75], [2.68, 6.68, 22.75], [3.1, 9.98, 23.96], [0.34, 6.42, 23.87], [0.32, 7.16, 25.31], [2.95, 9.1, 25.29], [4.22, 8.05, 25.44], [1.58, 8.23, 25.2], [0.42, 6.26, 26.63], [2.99, 9.89, 26.73], [1.52, 5.18, 28.2], [3.98, 8.53, 28.27], [2.98, 3.67, 29.46], [0.54, 9.2, 27.89], [1.52, 5.1, 46.68], [2.54, 3.27, 47.21], [3.79, 3.28, 45.37], [5.12, 5.1, 45.33], [1.15, 5.1, 43.51], [2.48, 3.28, 43.52], [3.8, 3.28, 41.72], [5.12, 5.1, 41.72], [1.15, 5.1, 39.91], [2.47, 3.28, 39.91], [3.8, 3.28, 38.1], [5.12, 5.1, 38.1], [1.15, 5.1, 36.29], [2.47, 3.28, 36.29], [3.79, 3.25, 34.47], [5.12, 5.08, 34.5], [1.17, 5.06, 32.72], [2.45, 3.26, 32.66], [3.69, 3.45, 30.8], [5.2, 5.12, 30.9], [1.52, 8.74, 46.68], [2.54, 6.92, 47.21], [3.79, 6.92, 45.37], [5.12, 8.74, 45.33], [1.15, 8.75, 43.51], [2.48, 6.92, 43.52], [3.8, 6.92, 41.72], [5.12, 8.75, 41.72], [1.15, 8.74, 39.91], [2.47, 6.92, 39.91], [3.8, 6.92, 38.1], [5.12, 8.75, 38.1], [1.15, 8.74, 36.29], [2.47, 6.92, 36.29], [3.84, 6.92, 34.55], [5.13, 8.76, 34.51], [1.22, 8.77, 32.77], [2.47, 6.9, 32.76], [4.2, 6.9, 31.51], [5.22, 8.68, 31.0], [1.52, 1.45, 46.68], [2.54, 10.56, 47.21], [3.79, 10.57, 45.37], [5.12, 1.45, 45.33], [1.15, 1.46, 43.51], [2.48, 10.57, 43.52], [3.8, 10.57, 41.72], [5.12, 1.46, 41.72], [1.15, 1.46, 39.91], [2.47, 10.57, 39.91], [3.8, 10.57, 38.1], [5.12, 1.46, 38.1], [1.15, 1.46, 36.29], [2.47, 10.57, 36.29], [3.78, 10.59, 34.46], [5.13, 1.45, 34.44], [1.11, 1.45, 32.56], [2.46, 10.58, 32.63], [3.81, 10.46, 30.77], [5.06, 1.43, 30.7]], "largest_force_eV_per_A": 0.039}, "notes_on_the_results": {"warnings": ["Bi₂SiO₅'s bare levels, and so the dipole, are those of its partly filled plane, and may be far from a real surface's. So may the line-up, where the crystals hardly bond.", "The joined cell has rearranged, moving an atom of O in Bi₂SiO₅ by 2.5 Å, and another search could end elsewhere.", "The comparison with measurements had no search of the whole zone, and took every spin–orbit shift from r²SCAN, so it doesn't test how the edges of Bi₂SiO₅ are found here."], "why_null": "Values of bare_ionisation_energy_eV, bare_electron_affinity_eV, work_of_separation_J_per_m2 and interface_dipole_eV that aren't known to be sound are left out."}, "run_times": ["structure search with the learned potential PET-MAD and D3 (156 atoms): 432 s on 16 vCPUs (Intel Xeon).", "r²SCAN+rVV10 potentials and edges of a bulk crystal in our DFT code, 2 runs (2 to 16 atoms): 5 to 6 s each on 16 vCPUs (AMD EPYC, Intel Xeon).", "HSE06 band edges of a bulk crystal in our DFT code, 2 runs (2 to 16 atoms): 9 to 21 s each on 16 vCPUs (AMD EPYC).", "r²SCAN+rVV10 relaxation of a slab in our DFT code, 3 runs (60 to 156 atoms): 55 to 555 s each on 16 vCPUs (AMD EPYC, Intel Xeon).", "r²SCAN+rVV10 single point of a slab in our DFT code, 3 runs (60 to 156 atoms): 30 to 237 s each on 16 vCPUs (AMD EPYC, Intel Xeon).", "HSE06 band edges of Bi₂SiO₅, at listed points and over the zone, in our DFT code (16 atoms): 19 s on 16 vCPUs (AMD EPYC).", "HSE06 band edges of Bi₂SiO₅ over the zone, without and with spin–orbit coupling, each started from r²SCAN, in our DFT code (16 atoms): 125 s on 16 vCPUs (Intel Xeon).", "HSE06 band edges of BeSe, at listed points and over the zone, in our DFT code (2 atoms): 7 s on 16 vCPUs (AMD EPYC)."]}